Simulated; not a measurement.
{"formula": "SrCa4Cu2N4", "space_group": "P4/ncc", "property": "Bader charges", "method": {"name": "r²SCAN, with Bader's analysis of the density", "program": "our DFT code", "known_error": "In our tests on over 100 crystals, our DFT code's and VASP's mean charges of an element differed by 0.01 e in the median, and by about 0.3 e at most, in perchlorates, where our DFT code's match a calculation with all the electrons."}, "notes": ["A Bader charge is not an oxidation state: in a salt it's usually smaller, and in an alloy it also counts how the atoms share the space.", "Our own script averages the atoms' charges, and gives any maximum of the density on a bond between two like atoms of a non-metal or metalloid to those atoms."], "caution": "The crystal's structure or ground state is in some doubt; see the notes after the results.", "values": {"mean_charges_e": {"Sr": 1.45, "Ca": 1.42, "Cu": 0.03, "N": -1.79}, "mean_basin_volumes_Å3": {"Sr": 21.3, "Ca": 14.1, "Cu": 23.1, "N": 19.7}}, "structure": {"origin_choice": 2, "cell": {"a": 8.096, "c": 12.375}, "sites": [["Sr", "4c", 0.25, 0.25, 0.1468], ["Ca", "16g", 0.0809, 0.6321, 0.0888], ["Cu", "8f", 0.094, 0.906, 0.25], ["N", "16g", 0.0606, 0.6306, 0.8956]], "relaxed_in": "r²SCAN", "starting_structure": "a guess, made by putting other elements into another crystal's structure, and relaxing or resizing it with learned potentials"}, "ground_state": {"method": "r²SCAN", "program": "our DFT code", "energy_above_hull_meV_per_atom": 0, "magnetic_order": "none"}, "notes_on_the_results": {"notes": ["The remaining notes are on the crystal's structure and ground state.", "In r²SCAN, a gap as narrow as this crystal's is often half the real one, or less."]}, "run_times": {"this_property": ["Our DFT code, r²SCAN single point with Bader charges (44 atoms, 75 k-points): 26 s on 16 vCPUs (AMD EPYC)."]}}